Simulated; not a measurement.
{"series": "The 180° wall on (10-10), the zigzag inversion boundary IDB*, in bulk CuBr that is strained across its polar axis", "what_changes": "the biaxial strain", "about": "These values are gathered from the members' own records, and the series may have further members that aren't given here. A pair of members is compared in the methods that have both. The methods disagree on it if two put it in opposite orders, each by more than any stated margin, and it's otherwise too close to tell if one is within that margin. Signs are counted likewise. A percentage is null where the mean size is within the margin. Agreement between methods doesn't show that they're right.", "quantities": [{"quantity": "the wall's energy, in mJ/m²", "methods_and_checks": ["Plane-wave PAW DFT at 0 K in the DFT code. r²SCAN+rVV10, r²SCAN and PBEsol each have their own structures, and the LDA and HSE06 are single points on the first's, scaled to their own lattices. No directly measured wall energy was found to check these against."], "members": [{"member": "−3%", "note": "The values are those of the plain join, though the search found a lower structure in at least one functional.", "r²SCAN+rVV10": -2.8, "r²SCAN": 4.7, "PBEsol": -3.7, "LDA": 0.8, "HSE06": 61.5}, {"member": "0%", "note": "The values are those of the plain join, though the search found a lower structure in at least one functional.", "r²SCAN+rVV10": 10.8, "r²SCAN": 15.8, "PBEsol": 10.3, "LDA": 17.4, "HSE06": 66.9}, {"member": "+3%", "note": "The values are those of the plain join, though the search found a lower structure in at least one functional.", "r²SCAN+rVV10": 18.6, "r²SCAN": 21.7, "PBEsol": 16.6, "LDA": 25.9, "HSE06": 68.1}], "agreement": {"margin": 2.0, "all methods": {"on_each_member's_sign": {"agree": 2, "disagree": 1}, "on_each_pair's_order": {"agree": 2, "disagree": 0, "too_close_to_tell": 1}}, "r²SCAN against r²SCAN+rVV10": {"on_each_member's_sign": {"agree": 2, "disagree": 1}, "on_each_pair's_order": {"agree": 3, "disagree": 0}, "mean_difference": 5.2, "mean_absolute_difference_as_percent_of_the_mean_size": 48.4, "mean_absolute_difference_in_changes_between_members_as_percent_of_their_mean_size": 20.6}, "PBEsol against r²SCAN+rVV10": {"on_each_member's_sign": {"agree": 3, "disagree": 0}, "on_each_pair's_order": {"agree": 3, "disagree": 0}, "mean_difference": -1.13, "mean_absolute_difference_as_percent_of_the_mean_size": 10.6, "mean_absolute_difference_in_changes_between_members_as_percent_of_their_mean_size": 7.0}, "LDA against r²SCAN+rVV10": {"on_each_member's_sign": {"agree": 2, "disagree": 0, "too_close_to_tell": 1}, "on_each_pair's_order": {"agree": 3, "disagree": 0}, "mean_difference": 5.83, "mean_absolute_difference_as_percent_of_the_mean_size": 54.3, "mean_absolute_difference_in_changes_between_members_as_percent_of_their_mean_size": 17.3}, "HSE06 against r²SCAN+rVV10": {"on_each_member's_sign": {"agree": 2, "disagree": 1}, "on_each_pair's_order": {"agree": 2, "disagree": 0, "too_close_to_tell": 1}, "mean_difference": 56.6, "mean_absolute_difference_as_percent_of_the_mean_size": 527.6, "mean_absolute_difference_in_changes_between_members_as_percent_of_their_mean_size": 69.2}}}, {"quantity": "the barrier to one step of the whole wall, in mJ/m²", "methods_and_checks": ["Plane-wave PAW DFT at 0 K in the DFT code. r²SCAN+rVV10, r²SCAN and PBEsol each have their own structures, and the LDA and HSE06 are single points on the first's, scaled to their own lattices. These barriers are for a periodic cell, and none has been checked against a measurement. In AlN eight defects' effects on one changed by 100% of their mean size, on average, in a cell of twice the area."], "members": [{"member": "0%", "note": "The values are those of the plain join, though the search found a lower structure in at least one functional. In r²SCAN+rVV10: The band passes a form that lies at least 52 meV below both its ends (35% of its height), which the values leave out. With so deep a dip, the band is given no barrier. In PBEsol: The band passes a form that lies at least 76 meV below both its ends (41% of its height), which the values leave out. With so deep a dip, the band is given no barrier. A barrier is its band's top over that join, and the images can step over a well. ", "r²SCAN": 61.9}, {"member": "+3%", "note": "The values are those of the plain join, though the search found a lower structure in at least one functional. A barrier is its band's top over that join, and the images can step over a well. ", "r²SCAN+rVV10": 46.4, "r²SCAN": 49.5, "PBEsol": 51.1, "LDA": 75.6, "HSE06": 104.0}]}]}